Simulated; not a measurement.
{"material": "Fdd2 Ba₃P₄(110) on C2/m Ga₂O₃(100)", "family": "junctions of semiconductors and insulators", "design": {"substrate": "Ga2O3", "film": "Ba3P4", "fit": 1}, "method": "One abrupt interface between two stoichiometric slabs in vacuum, at 0 K, with the film strained to the substrate. Indices are on the axes of each space group's standard setting. Each crystal was relaxed beforehand in r²SCAN+rVV10 in VASP. The learned potential PET-MAD ranked its faces and endings, and with D3 chose the arrangement, and but for magnetic metals and some other magnets set the film's thinning and inner displacements and each slab's far face, which DFT holds as they are. r²SCAN+rVV10 in our DFT code (PAW, 480 eV, dipole correction) relaxed up to 6 Å on each side of the interface, and the same atoms of each slab alone, for up to three pairs of endings. The values are those of the pair with the highest work of separation less the cost of its two cuts, which is the potential's less what the bare slabs gain in DFT. Band edges are those of the unstrained bulk crystals in HSE06, plus any spin–orbit shift from r²SCAN in VASP, lined up by the atoms' potentials in each slab's middle, and followed to the interface along any field there.", "check_against_measurements": {"summary": "The valence offsets were compared with published measurements on 103 pairs, whatever face was measured, and the conduction offsets on 40, many of them derived from measured gaps. They were 0.91 and 0.93 eV off (root mean square). Half of the valence offsets were within 0.38 eV, but 19 missed by over 1 eV, and the worst by 3.9 eV. Sorted afterwards, those with a face that is said to be made neutral by a partly filled plane, or with a warning of a field, did no better than predicting no change, and those with a gap of over 6 eV were about 1.2 eV off. The work and the dipole are unchecked. About a fifth of the library was added after this comparison: most of its magnets, ordered alloys and semimetals, every crystal of over 24 atoms, and those with Pr, Nd or a noble gas.", "properties": {"valence offset": {"bar": "missed, with a mean error in a change of 0.92 eV, against a bar of 0.35 and 1.76 for predicting no change", "least_change_taken_as_resolved": "0.95 eV"}, "conduction offset": {"bar": "missed, with a mean error in a change of 0.70 eV, against a bar of 0.35 and 1.42 for predicting no change", "least_change_taken_as_resolved": "0.95 eV"}}}, "known_limit": "Our DFT code often warns that a k-mesh, which is shifted off Γ, lacks the crystal's symmetry. For 107 bulk crystals with that warning, the HSE06 gaps were within 0.1 eV of VASP's. Its effect on the slabs is untested.", "warnings": ["Nothing tests how far the two crystals would react in time, or whether this interface could be grown. Other faces, endings or oxygen contents can give very different values."], "caution": "Some of these results are doubtful; see the notes after them.", "substrate": {"formula": "Ga2O3", "space_group": "C2/m", "lattice_lengths_A": [12.235, 3.04, 5.807], "face": "(100)", "cells_in_the_ending": 1, "outer_planes_before_relaxing": "GaO₂, Ga at 1.0 Å, O₂ at 2.1 Å", "on_the_relaxed_bare_face": "each element's outermost atom lies at a depth of 0.0 Å for O and 0.3 Å for Ga", "hse06_gap_eV": 4.17, "r2scan_rvv10_gap_without_spin_orbit_coupling_eV": 2.97, "spin_orbit_coupling_included": true, "bare_ionisation_energy_eV": 8.13, "bare_electron_affinity_eV": 3.97}, "film": {"formula": "Ba3P4", "space_group": "Fdd2", "lattice_lengths_A": [14.824, 18.217, 6.184], "face": "(110)", "cells_in_the_ending": 1, "outer_planes_before_relaxing": "P, Ba₂ at 0.7 Å, P₃ at 1.8 Å, Ba₂ at 2.6 Å", "on_the_relaxed_bare_face": "each element's outermost atom lies at a depth of 0.0 Å for P and 0.7 Å for Ba", "note": "The lattice lengths are the unstrained crystal's, and the bare levels the strained film's.", "hse06_gap_eV": 1.07, "r2scan_rvv10_gap_without_spin_orbit_coupling_eV": 0.64, "spin_orbit_coupling_included": true, "bare_ionisation_energy_eV": 3.37, "bare_electron_affinity_eV": 2.3}, "fit": "1 cell of Ba₃P₄(110) on 4 of Ga₂O₃(100), with [001] along [010], in 70.6 Å² and 216 atoms; the film is strained by −1.1% and −1.7% in the plane and +0.9% along its normal", "values": {"valence_offset_eV": 3.79, "conduction_offset_eV": 0.7, "work_of_separation_J_per_m2": 0.71, "shortest_distance_across_A": 2.36, "interface_dipole_eV": -0.97, "alignment": "staggered (type II), with the lower conduction edge in Ga₂O₃ and the higher valence edge in Ba₃P₄"}, "standard_errors": {"valence_offset_eV": 0.2, "conduction_offset_eV": 0.2, "interface_dipole_eV": 0.2}, "definitions": {"valence_offset_eV": "The film's valence edge less the substrate's.", "conduction_offset_eV": "The film's conduction edge less the substrate's.", "work_of_separation_J_per_m2": "The energy to part the interface into two relaxed slabs, with the film still strained.", "shortest_distance_across_A": "The shortest distance between an atom of the substrate and one of the film.", "interface_dipole_eV": "How far joining raises the film's levels against the substrate's, from where a common vacuum level puts them.", "standard_errors": "Rough allowances for tied endings, a field in a slab, charge in r²SCAN's bands or a semimetal's gap on the k-mesh. They aren't statistical, and leave out the method's own error."}, "search": ["the learned potential PET-MAD, with D3's dispersion, relaxed 32 placings, and has a work of separation of 0.89 J/m² for this one", "Ga₂O₃ ends, before relaxing and in one cell of its face, in GaO₂, Ga at 1.0 Å, O₂ at 2.1 Å", "Ba₃P₄ ends, before relaxing and in one cell of its face, in P, Ba₂ at 0.7 Å, P₃ at 1.8 Å, Ba₂ at 2.6 Å"], "other_endings": [], "bonding": "shortest distance across 2.36 Å (P–Ga, the film's atom first); contacts within 1.17 times their covalent radii and 0.7 Å of both atoms' shortest: P–Ga 1.4 per nm² at 2.36 Å, Ba–O 5.7 per nm² at 2.96–3.02 Å, Ba–Ga 2.8 per nm² at 3.52–3.53 Å", "structure": {"cell_A": [[6.079, 0.0, 0.0], [0.0, 11.614, 0.0], [0.0, 0.0, 60.48]], "symbols": "O O Ga Ga O O Ga Ga O O O O Ga Ga O O Ga Ga O O O O Ga Ga O O Ga Ga O O O O Ga Ga O O Ga Ga O O O O Ga Ga O O Ga Ga O O O O Ga Ga O O Ga Ga O O O O Ga Ga O O Ga Ga O O O O Ga Ga O O Ga Ga O O O O Ga Ga O O Ga Ga O O O O Ga Ga O O Ga Ga O O O O Ga Ga O O Ga Ga O O O O Ga Ga O O Ga Ga O O O O Ga Ga O O Ga Ga O O O O Ga Ga O O Ga Ga O O O O Ga Ga O O Ga Ga O O O O Ga Ga O O Ga Ga O O P Ba Ba P P P Ba Ba P P P Ba Ba P P Ba Ba P P P Ba Ba P P P Ba Ba P P Ba Ba P P P Ba Ba P P P Ba Ba P P Ba Ba P P P Ba Ba P P P Ba Ba P", "substrate_atoms": 160, "positions_from_the_learned_potential_A": [[1.52, 1.22, 6.99], [1.52, 4.52, 7.01], [6.08, 5.78, 7.27], [1.52, 2.87, 7.87], [6.08, 2.85, 8.93], [6.08, 11.61, 9.16], [1.52, 5.77, 10.18], [3.04, 2.96, 10.88], [1.52, 4.15, 11.02], [1.52, 1.57, 11.09], [0.0, 2.75, 12.9], [3.04, 0.14, 12.99], [1.52, 1.35, 13.07], [0.0, 4.34, 13.88], [1.52, 4.3, 14.92], [1.52, 1.48, 15.0], [0.0, 1.44, 16.04], [1.52, 4.43, 16.85], [0.0, 5.64, 16.93], [0.0, 3.03, 17.02], [1.52, 4.21, 18.85], [1.52, 1.6, 18.93], [0.0, 2.81, 19.01], [1.52, 5.8, 19.82], [0.0, 5.76, 20.86], [0.0, 2.94, 20.94], [1.52, 2.9, 21.98], [3.04, 0.08, 22.79], [1.52, 1.29, 22.87], [1.52, 4.49, 22.96], [6.08, 5.66, 24.79], [3.05, 3.07, 24.94], [1.52, 4.25, 24.93], [6.05, 1.46, 25.75], [1.51, 1.44, 26.75], [1.49, 4.43, 26.89], [0.01, 4.35, 27.96], [1.53, 1.47, 28.62], [0.06, 2.76, 28.94], [0.08, 0.09, 28.94], [1.52, 7.03, 6.99], [1.52, 10.33, 7.01], [6.08, 11.58, 7.27], [1.52, 8.67, 7.87], [6.08, 8.66, 8.93], [6.08, 5.8, 9.16], [1.52, 11.58, 10.18], [3.04, 8.76, 10.88], [1.52, 9.96, 11.02], [1.52, 7.38, 11.09], [0.0, 8.56, 12.9], [3.04, 5.95, 12.99], [1.52, 7.16, 13.07], [0.0, 10.15, 13.88], [1.52, 10.11, 14.92], [1.52, 7.29, 15.0], [0.0, 7.25, 16.04], [1.52, 10.24, 16.85], [0.0, 11.45, 16.93], [0.0, 8.84, 17.02], [1.52, 10.01, 18.85], [1.52, 7.41, 18.93], [0.0, 8.62, 19.01], [1.52, 11.61, 19.82], [0.0, 11.56, 20.86], [0.0, 8.75, 20.94], [1.52, 8.71, 21.98], [3.04, 5.89, 22.79], [1.52, 7.1, 22.87], [1.52, 10.3, 22.96], [6.07, 11.47, 24.82], [3.04, 8.87, 24.86], [1.52, 10.08, 24.92], [6.08, 7.26, 25.69], [1.51, 7.23, 26.76], [1.53, 10.13, 26.88], [0.01, 10.17, 27.87], [1.52, 7.26, 28.63], [6.08, 8.56, 28.94], [6.06, 5.99, 28.98], [4.56, 1.22, 6.99], [4.56, 4.52, 7.01], [3.04, 5.78, 7.27], [4.56, 2.87, 7.87], [3.04, 2.85, 8.93], [3.04, 11.61, 9.16], [4.56, 5.77, 10.18], [6.08, 2.96, 10.88], [4.56, 4.15, 11.02], [4.56, 1.57, 11.09], [3.04, 2.75, 12.9], [6.08, 0.14, 12.99], [4.56, 1.35, 13.07], [3.04, 4.34, 13.88], [4.56, 4.3, 14.92], [4.56, 1.48, 15.0], [3.04, 1.44, 16.04], [4.56, 4.43, 16.85], [3.04, 5.64, 16.93], [3.04, 3.03, 17.02], [4.56, 4.21, 18.85], [4.56, 1.6, 18.93], [3.04, 2.81, 19.01], [4.56, 5.8, 19.82], [3.04, 5.76, 20.86], [3.04, 2.94, 20.94], [4.56, 2.9, 21.98], [6.08, 0.08, 22.79], [4.56, 1.29, 22.87], [4.56, 4.49, 22.96], [3.04, 5.66, 24.81], [6.07, 3.06, 24.89], [4.56, 4.27, 24.93], [3.08, 1.44, 25.78], [4.58, 1.43, 26.88], [4.59, 4.42, 26.92], [3.02, 4.36, 27.85], [4.59, 1.42, 28.86], [2.99, 2.83, 28.91], [2.97, 0.18, 28.83], [4.56, 7.03, 6.99], [4.56, 10.33, 7.01], [3.04, 11.58, 7.27], [4.56, 8.67, 7.87], [3.04, 8.66, 8.93], [3.04, 5.8, 9.16], [4.56, 11.58, 10.18], [6.08, 8.76, 10.88], [4.56, 9.96, 11.02], [4.56, 7.38, 11.09], [3.04, 8.56, 12.9], [6.08, 5.95, 12.99], [4.56, 7.16, 13.07], [3.04, 10.15, 13.88], [4.56, 10.11, 14.92], [4.56, 7.29, 15.0], [3.04, 7.25, 16.04], [4.56, 10.24, 16.85], [3.04, 11.45, 16.93], [3.04, 8.84, 17.02], [4.56, 10.01, 18.85], [4.56, 7.41, 18.93], [3.04, 8.62, 19.01], [4.56, 11.61, 19.82], [3.04, 11.56, 20.86], [3.04, 8.75, 20.94], [4.56, 8.71, 21.98], [6.08, 5.89, 22.79], [4.56, 7.1, 22.87], [4.56, 10.3, 22.96], [3.05, 11.47, 24.82], [6.08, 8.88, 24.88], [4.55, 10.08, 24.93], [3.04, 7.27, 25.7], [4.56, 7.23, 26.75], [4.54, 10.14, 26.92], [3.02, 10.16, 27.95], [4.55, 7.26, 28.62], [3.04, 8.51, 28.88], [3.04, 5.94, 28.96], [1.4, 9.9, 53.49], [1.21, 6.9, 52.77], [2.64, 1.01, 52.77], [2.71, 9.55, 51.78], [5.82, 1.98, 51.78], [1.03, 3.78, 51.86], [4.13, 4.27, 50.58], [5.69, 10.31, 50.94], [1.07, 5.22, 50.05], [5.71, 6.93, 50.09], [2.61, 10.94, 49.91], [2.69, 7.86, 48.95], [1.15, 2.12, 48.85], [1.22, 10.57, 48.21], [4.26, 2.96, 47.72], [4.2, 11.39, 47.08], [5.73, 5.71, 46.96], [5.63, 2.6, 46.01], [2.75, 6.58, 45.95], [4.11, 8.34, 45.93], [1.1, 9.09, 45.06], [2.62, 3.27, 45.06], [4.1, 9.83, 44.2], [2.75, 11.59, 44.17], [5.63, 3.96, 44.12], [5.74, 0.84, 43.16], [4.2, 6.78, 43.05], [4.26, 3.59, 42.41], [1.22, 7.59, 41.92], [1.16, 4.4, 41.28], [2.69, 10.33, 41.16], [2.59, 7.23, 40.21], [5.79, 11.21, 40.15], [1.07, 1.35, 40.13], [4.14, 2.1, 39.26], [5.66, 7.9, 39.26], [1.06, 2.84, 38.4], [5.79, 4.6, 38.37], [2.59, 8.58, 38.32], [2.7, 5.47, 37.36], [1.16, 11.4, 37.25], [1.22, 8.21, 36.61], [4.24, 0.57, 36.26], [4.2, 9.02, 35.45], [5.67, 3.36, 35.34], [5.58, 0.21, 34.51], [2.63, 4.26, 34.22], [4.07, 5.94, 34.19], [1.03, 6.89, 33.63], [2.52, 0.82, 33.63], [4.01, 7.47, 32.47], [2.75, 9.25, 32.63], [5.67, 1.59, 32.68], [5.67, 10.13, 31.28], [3.94, 4.35, 31.15], [4.1, 1.24, 31.23]], "relaxed_positions_A": [[1.52, 1.22, 6.99], [1.52, 4.52, 7.01], [6.08, 5.78, 7.27], [1.52, 2.87, 7.87], [6.08, 2.85, 8.93], [6.08, 11.61, 9.16], [1.52, 5.77, 10.18], [3.04, 2.96, 10.88], [1.52, 4.15, 11.02], [1.52, 1.57, 11.09], [0.0, 2.75, 12.9], [3.04, 0.14, 12.99], [1.52, 1.35, 13.07], [0.0, 4.34, 13.88], [1.52, 4.3, 14.92], [1.52, 1.48, 15.0], [0.0, 1.44, 16.04], [1.52, 4.43, 16.85], [0.0, 5.64, 16.93], [0.0, 3.03, 17.02], [1.52, 4.21, 18.85], [1.52, 1.6, 18.93], [0.0, 2.81, 19.01], [1.52, 5.8, 19.82], [0.0, 5.76, 20.86], [0.0, 2.94, 20.94], [1.52, 2.9, 21.98], [3.04, 0.08, 22.79], [1.52, 1.29, 22.87], [1.52, 4.49, 22.96], [6.08, 5.66, 24.77], [3.05, 3.06, 24.91], [1.51, 4.25, 24.95], [6.04, 1.46, 25.76], [1.51, 1.45, 26.73], [1.49, 4.44, 26.87], [0.01, 4.35, 27.96], [1.53, 1.47, 28.62], [0.04, 2.76, 28.9], [0.09, 0.1, 28.91], [1.52, 7.03, 6.99], [1.52, 10.33, 7.01], [6.08, 11.58, 7.27], [1.52, 8.67, 7.87], [6.08, 8.66, 8.93], [6.08, 5.8, 9.16], [1.52, 11.58, 10.18], [3.04, 8.76, 10.88], [1.52, 9.96, 11.02], [1.52, 7.38, 11.09], [0.0, 8.56, 12.9], [3.04, 5.95, 12.99], [1.52, 7.16, 13.07], [0.0, 10.15, 13.88], [1.52, 10.11, 14.92], [1.52, 7.29, 15.0], [0.0, 7.25, 16.04], [1.52, 10.24, 16.85], [0.0, 11.45, 16.93], [0.0, 8.84, 17.02], [1.52, 10.01, 18.85], [1.52, 7.41, 18.93], [0.0, 8.62, 19.01], [1.52, 11.61, 19.82], [0.0, 11.56, 20.86], [0.0, 8.75, 20.94], [1.52, 8.71, 21.98], [3.04, 5.89, 22.79], [1.52, 7.1, 22.87], [1.52, 10.3, 22.96], [6.07, 11.47, 24.79], [3.04, 8.87, 24.84], [1.52, 10.08, 24.94], [6.08, 7.26, 25.7], [1.51, 7.23, 26.75], [1.53, 10.12, 26.86], [0.02, 10.17, 27.89], [1.52, 7.26, 28.64], [6.07, 8.56, 28.92], [6.07, 5.98, 28.95], [4.56, 1.22, 6.99], [4.56, 4.52, 7.01], [3.04, 5.78, 7.27], [4.56, 2.87, 7.87], [3.04, 2.85, 8.93], [3.04, 11.61, 9.16], [4.56, 5.77, 10.18], [6.08, 2.96, 10.88], [4.56, 4.15, 11.02], [4.56, 1.57, 11.09], [3.04, 2.75, 12.9], [6.08, 0.14, 12.99], [4.56, 1.35, 13.07], [3.04, 4.34, 13.88], [4.56, 4.3, 14.92], [4.56, 1.48, 15.0], [3.04, 1.44, 16.04], [4.56, 4.43, 16.85], [3.04, 5.64, 16.93], [3.04, 3.03, 17.02], [4.56, 4.21, 18.85], [4.56, 1.6, 18.93], [3.04, 2.81, 19.01], [4.56, 5.8, 19.82], [3.04, 5.76, 20.86], [3.04, 2.94, 20.94], [4.56, 2.9, 21.98], [6.08, 0.08, 22.79], [4.56, 1.29, 22.87], [4.56, 4.49, 22.96], [3.04, 5.66, 24.78], [6.06, 3.06, 24.86], [4.56, 4.27, 24.96], [3.08, 1.45, 25.8], [4.58, 1.44, 26.86], [4.57, 4.42, 26.9], [3.01, 4.37, 27.88], [4.58, 1.41, 28.91], [2.97, 2.82, 28.87], [2.96, 0.18, 28.76], [4.56, 7.03, 6.99], [4.56, 10.33, 7.01], [3.04, 11.58, 7.27], [4.56, 8.67, 7.87], [3.04, 8.66, 8.93], [3.04, 5.8, 9.16], [4.56, 11.58, 10.18], [6.08, 8.76, 10.88], [4.56, 9.96, 11.02], [4.56, 7.38, 11.09], [3.04, 8.56, 12.9], [6.08, 5.95, 12.99], [4.56, 7.16, 13.07], [3.04, 10.15, 13.88], [4.56, 10.11, 14.92], [4.56, 7.29, 15.0], [3.04, 7.25, 16.04], [4.56, 10.24, 16.85], [3.04, 11.45, 16.93], [3.04, 8.84, 17.02], [4.56, 10.01, 18.85], [4.56, 7.41, 18.93], [3.04, 8.62, 19.01], [4.56, 11.61, 19.82], [3.04, 11.56, 20.86], [3.04, 8.75, 20.94], [4.56, 8.71, 21.98], [6.08, 5.89, 22.79], [4.56, 7.1, 22.87], [4.56, 10.3, 22.96], [3.05, 11.47, 24.8], [6.08, 8.87, 24.85], [4.56, 10.08, 24.95], [3.04, 7.27, 25.72], [4.56, 7.23, 26.75], [4.56, 10.15, 26.9], [3.02, 10.16, 27.95], [4.55, 7.26, 28.65], [3.04, 8.5, 28.83], [3.04, 5.95, 28.94], [1.41, 9.88, 53.47], [1.22, 6.88, 52.75], [2.64, 0.99, 52.75], [2.71, 9.53, 51.76], [5.83, 1.96, 51.77], [1.04, 3.76, 51.84], [4.14, 4.25, 50.56], [5.7, 10.29, 50.92], [1.08, 5.21, 50.03], [5.72, 6.91, 50.07], [2.62, 10.92, 49.89], [2.7, 7.85, 48.93], [1.15, 2.11, 48.83], [1.23, 10.56, 48.19], [4.27, 2.95, 47.7], [4.21, 11.37, 47.06], [5.74, 5.69, 46.95], [5.63, 2.58, 45.99], [2.76, 6.57, 45.93], [4.11, 8.32, 45.92], [1.11, 9.07, 45.04], [2.62, 3.26, 45.04], [4.11, 9.81, 44.18], [2.76, 11.57, 44.15], [5.63, 3.94, 44.1], [5.74, 0.83, 43.14], [4.21, 6.76, 43.03], [4.27, 3.57, 42.39], [1.23, 7.57, 41.9], [1.17, 4.39, 41.26], [2.7, 10.32, 41.15], [2.59, 7.21, 40.19], [5.8, 11.19, 40.13], [1.08, 1.33, 40.12], [4.15, 2.08, 39.25], [5.66, 7.89, 39.25], [1.07, 2.83, 38.38], [5.8, 4.58, 38.35], [2.59, 8.57, 38.31], [2.7, 5.46, 37.34], [1.17, 11.39, 37.23], [1.23, 8.2, 36.59], [4.28, 0.56, 36.21], [4.19, 9.02, 35.41], [5.67, 3.35, 35.33], [5.62, 0.21, 34.44], [2.64, 4.27, 34.17], [4.1, 5.95, 34.15], [1.06, 6.9, 33.62], [2.55, 0.86, 33.62], [4.02, 7.45, 32.4], [2.75, 9.25, 32.55], [5.72, 1.6, 32.64], [5.67, 10.16, 31.38], [4.05, 4.29, 31.25], [4.11, 1.22, 31.21]], "largest_force_eV_per_A": 0.02}, "notes_on_the_results": {"warnings": ["In r²SCAN's narrower gaps the two crystals' bands overlap, so charge that passes between them may make the offsets too small."]}, "run_times": ["structure search with the learned potential PET-MAD and D3 (216 atoms): 488 s on 16 vCPUs (Intel Xeon).", "r²SCAN+rVV10 potentials and edges of a bulk crystal in our DFT code, 2 runs (10 to 14 atoms): 6 to 18 s each on 16 vCPUs (AMD EPYC, Intel Xeon).", "HSE06 band edges of a bulk crystal in our DFT code, 2 runs (10 to 14 atoms): 10 to 19 s each on 16 vCPUs (AMD EPYC).", "r²SCAN+rVV10 relaxation of a slab in our DFT code, 3 runs (56 to 216 atoms): 57 to 1,186 s each on 16 vCPUs (AMD EPYC, Intel Xeon).", "r²SCAN+rVV10 single point of a slab in our DFT code, 3 runs (56 to 216 atoms): 24 to 355 s each on 16 vCPUs (AMD EPYC, Intel Xeon)."]}